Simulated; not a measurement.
{"formula": "Sc2Ir12P7", "space_group": "P-6", "property": "Bader charges", "method": {"name": "r²SCAN, with Bader's analysis of the density", "program": "our DFT code", "known_error": "In our tests on over 100 crystals, our DFT code's and VASP's mean charges of an element differed by 0.01 e in the median, and by about 0.3 e at most, in perchlorates, where our DFT code's match a calculation with all the electrons."}, "notes": ["Sites are numbered by element in the order of the structure's list, and are given only where an element's atoms differ by 0.05 e or more.", "A Bader charge is not an oxidation state: in a salt it's usually smaller, and in an alloy it also counts how the atoms share the space.", "Our own script averages the atoms' charges, and gives any maximum of the density on a bond between two like atoms of a non-metal or metalloid to those atoms.", "Electrons between the atoms, as in an electride, count as an atom's unless the density has a maximum there.", "The values leave out spin–orbit coupling."], "structure": {"cell": {"a": 9.614, "c": 3.818}, "sites": [["Sc", "1a", 0, 0, 0], ["Sc", "1d", "1/3", "2/3", 0.5], ["Ir", "3j", 0.1292, 0.4063, 0], ["Ir", "3j", 0.4, 0.2269, 0], ["Ir", "3k", 0.0487, 0.7956, 0.5], ["Ir", "3k", 0.5066, 0.0568, 0.5], ["P", "1e", "2/3", "1/3", 0], ["P", "3j", 0.0784, 0.6134, 0], ["P", "3k", 0.2584, 0.0487, 0.5]], "relaxed_in": "r²SCAN", "starting_structure": "a guess, made by putting other elements into another crystal's structure, and relaxing or resizing it with learned potentials"}, "values": {"mean_charges_e": {"Sc": 1.73, "Ir": -0.35, "P": 0.11}, "charges_of_unlike_sites_e": {"Ir1": -0.46, "Ir2": -0.28, "Ir3": -0.48, "Ir4": -0.18, "P1": 0.22, "P2": 0.12, "P3": 0.06}, "mean_basin_volumes_Å3": {"Sc": 10.3, "Ir": 16.8, "P": 11.9}}, "ground_state": {"method": "r²SCAN", "program": "our DFT code", "energy_above_hull_meV_per_atom": 60, "magnetic_order": "none"}, "run_times": {"this_property": ["Our DFT code, r²SCAN single point with Bader charges (21 atoms, 325 k-points): 18 s on 16 vCPUs (AMD EPYC)."]}}